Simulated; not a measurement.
{"reaction": "Rh(hfac)(CO)2 + SiH2Cl2 → Rh(SiHCl2)(CO)2 + Hhfac", "what": "Silylation in the gas: the SiHCl2 of SiH2Cl2 takes the place of hfac on Rh, and that leaves with its H.", "abbreviations": {"Hhfac": "hexafluoroacetylacetone (enol), C5H2O2F6", "hfac": "hexafluoroacetylacetonate, C5HO2F6"}, "about": "One reaction of two uncharged molecules in the gas. The first is a precursor for atomic layer or chemical vapour deposition, a fragment of one or the product of its earlier exchanges, and the other a co-reactant, etchant, by-product or radical that it may meet. Such reactions run where doses overlap, and are only analogues of those on a surface. The reaction was listed by rule, so the same pair may react faster in another way, and its molecules may never have been made. Each is taken as a monomer, though some, such as BH3 and many of Al's, dimerise. Formulas show which atoms are joined, and no multiple bonds.", "method": {"program": "PySCF 2.15.1, in Gaussian basis sets with density fitting. Elements beyond Kr have scalar-relativistic core potentials, and lighter ones no relativity.", "search": "The learned potential OrbMol-v2 searched each molecule's shapes, conformers and spins. It sought the path from random guesses with the bonds half made, and by drawing the free molecules together, and followed each saddle down on both sides. Isomers of one complex are taken to interconvert freely.", "structures": "The lowest few forms of each molecule and the lowest path's saddles were relaxed in ωB97X-D3(BJ), in def2-TZVP with def2-SVP on C and H. So were that path's intermediates, and the reactants' complex and the deepest one where the potential binds them by over 34 kJ/mol, in one whole spin. That functional also gave the harmonic vibrations (by finite differences), the dipoles, the Mayer bond orders and the Hirshfeld charges, whose free atoms are spherical, spin-restricted Hartree–Fock ones.", "energies": "Single points on those structures in def2-TZVPD, with no counterpoise correction. ωB97M-V is the main method, and each molecule has the spin that is lowest in it. Open shells are unrestricted, and so is a singlet saddle, pair's complex or molecule with a partly filled d shell, where ωB97X-D3(BJ) finds that lower. Those states were tested for stability only in that functional, from which the others start. The d⁰ molecules of Cr, Ru and Os were tested too, unless a doubt says otherwise, but are taken as open shells only where all four functionals prefer that by 8 kJ/mol or more, since exact exchange favours it. Other singlet molecules are restricted and untested. r²SCAN has no exact exchange, and usually puts barriers too low. Spin–orbit coupling is left out, but for the levels of free O, OH and halogen atoms, which are from separate first-order PBE0 runs in our DFT code.", "thermal_terms": "Ideal gases at 1 bar, of rigid rotors with unscaled harmonic vibrations, each in one conformer. The entropy of modes under about 100 cm⁻¹ is damped by Grimme's formula. All the methods share these terms.", "rates": "Transition-state theory from the free reactants over each saddle, with Eckart's tunnelling. That is in series with their meeting, as hard spheres 5 Å across, and with the products' parting, by detailed balance with such a meeting (or for a single product, with its falling apart at kT/h). They're forward rates, in the limit of high pressure, with any complex in a steady state. An error of 10 kJ/mol changes one eightfold at 300 °C. The shared entropies' error can be tenfold too, and isn't in the spread."}, "known_errors": ["Against measurements on small molecules, ωB97M-V missed three of our five marks. Its reaction enthalpies are off by 7 kJ/mol on average (8%) in 27 cases with no transition metal, which passed, and by 20 (24%) in 14 with one, which missed. Its 16 rates of abstraction are off threefold on average, which passed. Its 12 other rates are off twentyfold, and their changes between like cases by 106%, which missed. The worst are its only two of transition metals: Ti(NMe2)4 with NH3 is ten million times too slow, for no known reason, and Fe(CO)4 with H2, which changes spin, 20,000 times too fast. Its 20 activation energies are off by 7 kJ/mol (42%), which missed. In that order CCSD(T), which lacks that Ti case, is off by 6%, 16%, elevenfold, eightfold and 21%. Four more cases have no calculated rate. Nearly all the rates are of silanes and germanes, and none is of Mo, W, Ru, Rh or Ir, nor of an exchange between centres, a silylation, an addition to an oxo or a transfer of O.", "In 47 random cases with a rate, most of them small, a separate search from other random starts gave one over ten times higher in 1 (2%), by 300,000 times, and over ten times lower in 2.", "DFT refines only the potential's lowest saddle for a stage, unless that fails. "], "molecules": {"Rh(hfac)(CO)2": {"spin": "singlet", "reacting_bonds": ["Rh–O 2.05 Å, order 0.37; summed over that group's 2 donor atoms, 0.74"], "charges_e": ["Rh +0.25"], "dipole_D": 1.22, "symmetry_number": 2}, "SiH2Cl2": {"spin": "singlet", "reacting_bonds": ["H–Si 1.47 Å, order 0.94"], "dipole_D": 1.23, "symmetry_number": 2}, "Rh(SiHCl2)(CO)2": {"spin": "singlet", "reacting_bonds": ["Rh–Si 2.26 Å, order 0.86"], "charges_e": ["Rh +0.06"], "dipole_D": 1.0, "symmetry_number": 1}, "Hhfac": {"spin": "singlet", "reacting_bonds": ["H–O 0.99 Å, order 0.88"], "dipole_D": 0.63, "symmetry_number": 1}}, "reaction_enthalpy_at_298_K_kJ_mol": {"ωB97M-V": 92.3, "PW6B95-D3(BJ)": 88.6, "PBE0-D3(BJ)": 84.1, "r²SCAN-D4": 102.0, "range": "17.9 kJ/mol, 20% of their mean size", "signs": "agree"}, "of_which_zero_point_kJ_mol": 3.9, "reaction_entropy_at_298_K_J_mol_K": 38.3, "ωB97M-V_reaction_free_energy_at_1_bar_kJ_mol": {"100 °C": 78.1, "200 °C": 74.4, "300 °C": 70.6, "400 °C": 66.9}, "paths": [{"whole_spin": "singlet", "tries": 128, "path": "The lowest found. A lower one may exist.", "stages": [{"saddle_between": "the reactants' complex and an intermediate that of the reacting bonds has only the old Rh–O and the new Rh–Si, by descents on the potential, whose saddle is like this one", "imaginary_mode_cm-1": "115i", "enthalpy_over_the_free_reactants_at_298_K_kJ_mol": {"ωB97M-V": 46.8, "PW6B95-D3(BJ)": 51.2, "PBE0-D3(BJ)": 42.9, "r²SCAN-D4": 38.2, "range": "13.0 kJ/mol, 29% of their mean size", "signs": "agree"}, "of_which_zero_point_kJ_mol": 1.0, "entropy_at_298_K_J_mol_K": -174.6, "parting": ["Rh–O 2.04 Å, order 0.39; summed over that group's 2 donor atoms, 0.67", "H–Si 1.57 Å, order 0.62"], "forming": ["Rh–Si 2.54 Å, order 0.49", "H–O 2.60 Å, order 0.00"], "other_bonds_between_the_two": ["Rh–H 1.82 Å, order 0.36"], "charge_on_the_first_reactants_atoms_e": 0.07, "structure_Å": "Rh 0.00 0.00 0.00; C 1.17 0.65 -1.33; O 1.84 1.00 -2.18; C -0.81 1.69 0.15; O -1.30 2.70 0.27; O 0.86 -1.85 -0.20; C 1.02 -2.69 0.74; C 0.81 -2.56 2.11; H 1.03 -3.42 2.73; C 0.41 -1.36 2.74; O 0.08 -0.28 2.23; C 0.40 -1.33 4.30; F -0.76 -0.83 4.74; F 1.40 -0.55 4.74; F 0.56 -2.55 4.84; C 1.55 -4.03 0.19; F 0.70 -4.52 -0.72; F 1.71 -4.96 1.15; F 2.74 -3.84 -0.41; Cl -3.19 0.34 -1.81; Si -1.93 -1.15 -1.21; H -1.57 -0.86 0.30; H -1.05 -1.54 -2.32; Cl -3.03 -2.82 -0.78"}, {"saddle_between": "an intermediate that of the reacting bonds has only the old Rh–O and the new Rh–Si and the products' complex, by descents on the potential, whose saddle is like this one", "imaginary_mode_cm-1": "88i", "enthalpy_over_the_free_reactants_at_298_K_kJ_mol": {"ωB97M-V": 89.6, "PW6B95-D3(BJ)": 96.8, "PBE0-D3(BJ)": 86.3, "r²SCAN-D4": 81.9, "range": "14.9 kJ/mol, 17% of their mean size", "signs": "agree"}, "of_which_zero_point_kJ_mol": -4.3, "entropy_at_298_K_J_mol_K": -162.3, "parting": ["Rh–O 2.02 Å, order 0.36; summed over that group's 2 donor atoms, 0.43", "H–Si 2.59 Å, order 0.04"], "forming": ["Rh–Si 2.31 Å, order 0.89", "H–O 1.77 Å, order 0.06"], "other_bonds_between_the_two": ["Rh–H 1.51 Å, order 0.82"], "charge_on_the_first_reactants_atoms_e": 0.05, "structure_Å": "Rh 0.00 0.00 0.00; C 0.01 0.53 -1.78; O 0.02 0.82 -2.88; C 1.78 1.01 0.65; O 2.79 1.39 0.95; O 1.91 -2.36 0.30; C 1.78 -2.96 1.36; C 0.95 -2.67 2.50; H 1.02 -3.38 3.32; C 0.07 -1.62 2.66; O -0.24 -0.64 1.91; C -0.72 -1.54 3.99; F -2.04 -1.57 3.74; F -0.44 -0.38 4.61; F -0.44 -2.54 4.84; C 2.63 -4.25 1.52; F 1.83 -5.33 1.60; F 3.37 -4.21 2.65; F 3.46 -4.43 0.49; Cl -1.78 -3.15 0.27; Si -1.82 -1.29 -0.57; H -2.13 -1.49 -2.00; H 0.76 -1.22 -0.44; Cl -3.37 -0.21 0.24"}], "lowest_complexes_found": [{"what": "an intermediate that of the reacting bonds has only the old Rh–O and the new Rh–Si", "enthalpy_over_the_free_reactants_at_298_K_kJ_mol": {"ωB97M-V": -14.0, "PW6B95-D3(BJ)": 2.3, "PBE0-D3(BJ)": -7.0, "r²SCAN-D4": -15.4, "range": "17.7 kJ/mol, 183% of their mean size", "signs": "differ"}, "entropy_at_298_K_J_mol_K": -160.1, "parting": ["Rh–O 2.06 Å, order 0.39; summed over that group's 2 donor atoms, 0.68", "H–Si 2.46 Å, order 0.07"], "forming": ["Rh–Si 2.29 Å, order 0.94", "H–O 2.56 Å, order 0.00"], "other_bonds_between_the_two": ["Rh–H 1.56 Å, order 0.88"], "charge_on_the_first_reactants_atoms_e": 0.15}]}], "rates": {"°C": [100, 200, 300, 400], "log10_rate_constant_cm3_per_molecule_and_s": {"ωB97M-V": [-27.6, -24.9, -23.1, -21.8], "PW6B95-D3(BJ)": [-28.6, -25.7, -23.7, -22.4], "PBE0-D3(BJ)": [-27.1, -24.5, -22.8, -21.6], "r²SCAN-D4": [-26.5, -24.0, -22.4, -21.2], "range": [2.1, 1.7, 1.3, 1.2]}, "ωB97M-V_log10_chance_per_collision": [-18.0, -15.3, -13.6, -12.3], "ωB97M-V_limited_at_300_°C_by": "a saddle", "ωB97M-V_tunnelling_factor_at_the_highest_saddle": [1.0, 1.0, 1.0, 1.0]}, "notes_on_the_results": {"doubts": ["In the product an atom bridges the metal and a Si (Si–Cl 2.16 Å, order 0.89), which its formula doesn't show."]}, "run_times": ["search over shapes, conformers and spins, with the learned potential OrbMol-v2, 4 runs (5 to 19 atoms): 13 to 76 s each on 4 vCPUs (AMD EPYC, Intel Xeon).", "ωB97X-D3(BJ) relaxations and vibrations, and single points in four functionals, in PySCF (19 atoms): 2,607 s on 32 vCPUs (Intel Xeon).", "ωB97X-D3(BJ) relaxations and vibrations, and single points in four functionals, in PySCF (5 atoms): 66 s on 4 vCPUs (AMD EPYC).", "ωB97X-D3(BJ) relaxations and vibrations, and single points in four functionals, in PySCF (9 atoms): 1,377 s on 8 vCPUs (Intel Xeon).", "ωB97X-D3(BJ) relaxations and vibrations, and single points in four functionals, in PySCF (15 atoms): 933 s on 16 vCPUs (Intel Xeon).", "search for a reaction's path, with the learned potential OrbMol-v2, 2 runs (24 atoms): 906 to 1,247 s each on 16 vCPUs (AMD EPYC).", "ωB97X-D3(BJ) saddle search and vibrations, and single points in four functionals, in PySCF, 2 runs (24 atoms): 6,685 to 6,869 s each on 32 vCPUs (AMD EPYC, Intel Xeon).", "ωB97X-D3(BJ) relaxation of a complex, its vibrations, and single points in four functionals, in PySCF (24 atoms): 7,283 s on 32 vCPUs (AMD EPYC)."]}